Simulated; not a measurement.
{"reaction": "V(N(CH3)2)4 + AlCl3 → V(N(CH3)2)3Cl + Al(N(CH3)2)Cl2", "what": "Exchange of ligands in the gas: N(CH3)2 on V changes places with Cl on the Al of AlCl3.", "about": "One reaction of two uncharged molecules in the gas. The first is a precursor for atomic layer or chemical vapour deposition, a fragment of one or the product of its earlier exchanges, and the other a co-reactant, etchant, by-product or radical that it may meet. Such reactions run where doses overlap, and are only analogues of those on a surface. The reaction was listed by rule, so the same pair may react faster in another way, and its molecules may never have been made. Each is taken as a monomer, though some, such as BH3 and many of Al's, dimerise. Formulas show which atoms are joined, and no multiple bonds.", "method": {"program": "PySCF 2.15.1, in Gaussian basis sets with density fitting. Elements beyond Kr have scalar-relativistic core potentials, and lighter ones no relativity.", "search": "The learned potential OrbMol-v2 searched each molecule's shapes, conformers and spins. It sought the path from random guesses with the bonds half made, and by drawing the free molecules together, and followed each saddle down on both sides. Isomers of one complex are taken to interconvert freely.", "structures": "The lowest few forms of each molecule and the lowest path's saddles were relaxed in ωB97X-D3(BJ), in def2-TZVP with def2-SVP on C and H. So were that path's intermediates, and the reactants' complex and the deepest one where the potential binds them by over 34 kJ/mol, in one whole spin. That functional also gave the harmonic vibrations (by finite differences), the dipoles, the Mayer bond orders and the Hirshfeld charges, whose free atoms are spherical, spin-restricted Hartree–Fock ones.", "energies": "Single points on those structures in def2-TZVPD, with no counterpoise correction. ωB97M-V is the main method, and each molecule has the spin that is lowest in it. Open shells are unrestricted, and so is a singlet saddle, pair's complex or molecule with a partly filled d shell, where ωB97X-D3(BJ) finds that lower. Those states were tested for stability only in that functional, from which the others start. The d⁰ molecules of Cr, Ru and Os were tested too, unless a doubt says otherwise, but are taken as open shells only where all four functionals prefer that by 8 kJ/mol or more, since exact exchange favours it. Other singlet molecules are restricted and untested. r²SCAN has no exact exchange, and usually puts barriers too low. Spin–orbit coupling is left out, but for the levels of free O, OH and halogen atoms, which are from separate first-order PBE0 runs in our DFT code.", "thermal_terms": "Ideal gases at 1 bar, of rigid rotors with unscaled harmonic vibrations, each in one conformer. The entropy of modes under about 100 cm⁻¹ is damped by Grimme's formula. All the methods share these terms.", "rates": "Transition-state theory from the free reactants over each saddle, with Eckart's tunnelling. That is in series with their meeting, as hard spheres 5 Å across, and with the products' parting, by detailed balance with such a meeting (or for a single product, with its falling apart at kT/h). They're forward rates, in the limit of high pressure, with any complex in a steady state. An error of 10 kJ/mol changes one eightfold at 300 °C. The shared entropies' error can be tenfold too, and isn't in the spread."}, "known_errors": ["Against measurements on small molecules, ωB97M-V missed three of our five marks. Its reaction enthalpies are off by 7 kJ/mol on average (8%) in 27 cases with no transition metal, which passed, and by 20 (24%) in 14 with one, which missed. Its 16 rates of abstraction are off threefold on average, which passed. Its 12 other rates are off twentyfold, and their changes between like cases by 106%, which missed. The worst are its only two of transition metals: Ti(NMe2)4 with NH3 is ten million times too slow, for no known reason, and Fe(CO)4 with H2, which changes spin, 20,000 times too fast. Its 20 activation energies are off by 7 kJ/mol (42%), which missed. In that order CCSD(T), which lacks that Ti case, is off by 6%, 16%, elevenfold, eightfold and 21%. Four more cases have no calculated rate. Nearly all the rates are of silanes and germanes, and none is of Mo, W, Ru, Rh or Ir, nor of an exchange between centres, a silylation, an addition to an oxo or a transfer of O.", "In 47 random cases with a rate, most of them small, a separate search from other random starts gave one over ten times higher in 1 (2%), by 300,000 times, and over ten times lower in 2.", "DFT refines only the potential's lowest saddle for a stage, unless that fails. "], "molecules": {"V(N(CH3)2)4": {"spin": "doublet", "reacting_bonds": ["V–N 1.85 Å, order 0.95"], "charges_e": ["V +0.43"], "dipole_D": 0.0, "symmetry_number": 4}, "AlCl3": {"spin": "singlet", "reacting_bonds": ["Al–Cl 2.07 Å, order 1.27"], "charges_e": ["Al +0.54"], "dipole_D": 0.0, "symmetry_number": 6}, "V(N(CH3)2)3Cl": {"spin": "doublet", "reacting_bonds": ["V–Cl 2.23 Å, order 0.97"], "charges_e": ["V +0.40"], "dipole_D": 3.87, "symmetry_number": 1}, "Al(N(CH3)2)Cl2": {"spin": "singlet", "reacting_bonds": ["Al–N 1.75 Å, order 1.25"], "charges_e": ["Al +0.55"], "dipole_D": 2.37, "symmetry_number": 2}}, "reaction_enthalpy_at_298_K_kJ_mol": {"ωB97M-V": -28.1, "PW6B95-D3(BJ)": -31.4, "PBE0-D3(BJ)": -29.0, "r²SCAN-D4": -29.0, "range": "3.3 kJ/mol, 11% of their mean size", "signs": "agree"}, "of_which_zero_point_kJ_mol": 3.2, "reaction_entropy_at_298_K_J_mol_K": 28.3, "ωB97M-V_reaction_free_energy_at_1_bar_kJ_mol": {"100 °C": -38.7, "200 °C": -41.6, "300 °C": -44.4, "400 °C": -47.2}, "paths": [{"whole_spin": "doublet", "tries": 88, "path": "The lowest found. A lower one may exist.", "stages": [{"no_barrier": "On the potential the free products can fall together into the reactants' complex with no barrier. ωB97X-D3(BJ) single points at 27 places on that approach, from +6 to -173 kJ/mol over those molecules in their lowest spins, show none over 4 kJ/mol, though one between two of them wouldn't show, and that functional and basis tend to bind more than ωB97M-V does."}], "lowest_complexes_found": [{"what": "the products' complex", "enthalpy_over_the_free_reactants_at_298_K_kJ_mol": {"ωB97M-V": -188.4, "PW6B95-D3(BJ)": -191.8, "PBE0-D3(BJ)": -179.9, "r²SCAN-D4": -175.8, "range": "16.0 kJ/mol, 9% of their mean size", "signs": "agree"}, "entropy_at_298_K_J_mol_K": -213.2, "parting": ["V–N 2.21 Å, order 0.44", "Al–Cl 4.64 Å, order 0.00"], "forming": ["V–Cl 2.31 Å, order 1.04", "Al–N 1.89 Å, order 0.73"], "other_bonds_between_the_two": ["N–Al 1.88 Å, order 0.74"], "charge_on_the_first_reactants_atoms_e": 0.33, "spin_on_them": 0.97}, {"what": "the reactants' complex", "enthalpy_over_the_free_reactants_at_298_K_kJ_mol": {"ωB97M-V": -179.8, "PW6B95-D3(BJ)": -183.3, "PBE0-D3(BJ)": -176.3, "r²SCAN-D4": -170.5, "range": "12.8 kJ/mol, 7% of their mean size", "signs": "agree"}, "entropy_at_298_K_J_mol_K": -190.6, "parting": ["V–N 2.06 Å, order 0.55", "Al–Cl 2.14 Å, order 1.03"], "forming": ["V–Cl 3.43 Å, order 0.12", "Al–N 1.93 Å, order 0.65"], "charge_on_the_first_reactants_atoms_e": 0.32, "spin_on_them": 0.99}]}], "rates": {"no_saddle": "The methods enter only by the reaction's free energy, so their agreement says nothing of the rate's error.", "°C": [100, 200, 300, 400], "log10_rate_constant_cm3_per_molecule_and_s": {"hard spheres": [-9.6, -9.6, -9.5, -9.5]}, "ωB97M-V_log10_chance_per_collision": [0.0, 0.0, 0.0, 0.0], "ωB97M-V_limited_at_300_°C_by": "the reactants' meeting, so this is only a ceiling, and the need to line up can make the real rate far lower"}, "doubts": ["Some of these results are doubtful; see the notes after them."], "notes_on_the_results": {"doubts": ["At 100 °C and 1 bar a complex's free energy in ωB97M-V is 71 kJ/mol under both the free reactants' and the products'. So once collisions have cooled it the pair can be held there, and the products may come far more slowly than this rate, which counts only free reactants."]}, "run_times": ["search over shapes, conformers and spins, with the learned potential OrbMol-v2, 2 runs (29 to 37 atoms): 154 to 221 s each on 16 vCPUs (AMD EPYC).", "ωB97X-D3(BJ) relaxations and vibrations, and single points in four functionals, in PySCF, 2 runs (29 to 37 atoms): 6,926 to 9,527 s each on 16 vCPUs (AMD EPYC).", "search over shapes, conformers and spins, with the learned potential OrbMol-v2, 2 runs (4 to 12 atoms): 13 to 36 s each on 4 vCPUs (AMD EPYC).", "ωB97X-D3(BJ) relaxations and vibrations, and single points in four functionals, in PySCF (4 atoms): 68 s on 4 vCPUs (AMD EPYC).", "ωB97X-D3(BJ) relaxations and vibrations, and single points in four functionals, in PySCF (12 atoms): 352 s on 8 vCPUs (AMD EPYC).", "search for a reaction's path, with the learned potential OrbMol-v2 (41 atoms): 3,013 s on 16 vCPUs (AMD EPYC).", "ωB97X-D3(BJ) single points along a path, in PySCF (41 atoms): 7,586 s on 32 vCPUs (AMD EPYC).", "ωB97X-D3(BJ) relaxation of a complex, its vibrations, and single points in four functionals, in PySCF, 2 runs (41 atoms): 24,628 to 25,907 s each on 32 vCPUs (AMD EPYC)."]}